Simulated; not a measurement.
{"series": "Diffusion of Cu along grain boundaries of Mo (bcc)", "what_changes": "the boundary", "about": "These values are gathered from the members' own records, and the series may have further members that aren't given here. A pair of members is compared in the methods that have both. The methods disagree on it if two put it in opposite orders, each by more than any stated margin, and it's otherwise too close to tell if one is within that margin. Signs are counted likewise. A percentage is null where the mean size is within the margin. Agreement between methods doesn't show that they're right.", "quantities": [{"quantity": "activation energy in the easiest direction, in eV", "methods_and_checks": ["r²SCAN forms and saddles in the DFT code, from a learned potential's search, with the other methods as single points on those structures, scaled to their own lattices. They're at 0 K, with one defect in a small periodic cell. Each activation energy counts from the lowest state in its own cell, so a boundary that binds the mover can have a higher one than the crystal and still carry more. H, B, C, N and O were made to travel only as interstitials. This sort missed its lab check, of activation energies in metals. Differences between guests in one metal were off by 0.41 eV, or 148% of their measured size. Differences between metals' self-diffusion were off by 0.50 eV, or 54% of their measured size. Most guests' measurements are of the triple product, which includes segregation, and were compared with the route's top over the guest in the perfect crystal. The median of three of our higher-energy boundaries stood for a polycrystal. Each was taken in its easiest direction, though a real polycrystal needs the harder ones too."], "members": [{"member": "Σ3 (112)[1-10] symmetric tilt boundary", "r²SCAN": 4.01, "PBEsol": 3.92, "RPBE": 3.61}, {"member": "Σ3 (110) twist boundary", "r²SCAN": 3.54, "PBEsol": 3.45, "RPBE": 3.16}, {"member": "Σ5 (310)[001] symmetric tilt boundary", "note": "For Cu as an interstitial, or on a site beside an interstitial Mo atom, at the boundary: at its highest point in either direction the two sides have sheared by 0.4 Å, which one defect couldn't do to a wide boundary, so that barrier may depend on the cell's width.", "r²SCAN": 2.05, "PBEsol": 1.88, "RPBE": 1.9}, {"member": "Σ13 (431)[-111] symmetric tilt boundary", "r²SCAN": 1.85, "PBEsol": 1.86, "RPBE": 1.78}, {"member": "Σ11 (332)[1-10] symmetric tilt boundary", "note": "For Cu as an interstitial, or on a site beside an interstitial Mo atom, at the boundary: at its highest point along [11-3] the two sides have sheared by 0.4 Å, which one defect couldn't do to a wide boundary, so that barrier may depend on the cell's width.", "r²SCAN": 2.99, "PBEsol": 2.92, "RPBE": 2.79}, {"member": "Σ13 (510)[001] symmetric tilt boundary", "r²SCAN": 2.46, "PBEsol": 2.49, "RPBE": 2.28}, {"member": "Σ7 (321)[-111] symmetric tilt boundary", "r²SCAN": 1.27, "PBEsol": 1.28, "RPBE": 1.2}, {"member": "Σ3 (111)[1-10] symmetric tilt boundary", "r²SCAN": 1.86, "PBEsol": 1.91, "RPBE": 1.69}, {"member": "Σ11 (113)[1-10] symmetric tilt boundary", "r²SCAN": 1.47, "PBEsol": 1.43, "RPBE": 1.35}, {"member": "Σ17 (530)[001] symmetric tilt boundary", "note": "For Cu as an interstitial, or on a site beside an interstitial Mo atom, at the boundary: at its highest point along [001] the two sides have sheared by 0.4 Å, which one defect couldn't do to a wide boundary, so that barrier may depend on the cell's width.", "r²SCAN": 2.27, "PBEsol": 2.19, "RPBE": 2.1}, {"member": "Σ9 (114)[1-10] symmetric tilt boundary", "r²SCAN": 1.79, "PBEsol": 1.78, "RPBE": 1.64}, {"member": "Σ19 (116)[1-10] symmetric tilt boundary", "note": "For Cu in place of Mo, with one Mo vacancy, at the boundary: in this narrow cell it can travel through its periodic image, by a closed row of displaced atoms or by leaving a part of itself behind, which is no lone defect's route. Such forms, and the hops whose proposed paths do so, were set aside. ", "r²SCAN": 1.22, "PBEsol": 1.24, "RPBE": 1.12}, {"member": "Σ5 (210)[001] symmetric tilt boundary", "note": "For Cu in place of Mo, with one Mo vacancy, at the boundary: in this narrow cell it can travel through its periodic image, by a closed row of displaced atoms or by leaving a part of itself behind, which is no lone defect's route. Such forms, and the hops whose proposed paths do so, were set aside. For Cu as an interstitial, or on a site beside an interstitial Mo atom, at the boundary: in this narrow cell it can travel through its periodic image, by a closed row of displaced atoms or by leaving a part of itself behind, which is no lone defect's route. Such forms, and the hops whose proposed paths do so, were set aside. ", "r²SCAN": 1.63, "PBEsol": 1.68, "RPBE": 1.58}, {"member": "Σ5 (001) twist boundary", "r²SCAN": 2.45, "PBEsol": 2.62, "RPBE": 2.4}], "agreement": {"margin": 0.05, "all methods": {"on_each_member's_sign": {"agree": 14, "disagree": 0}, "on_each_pair's_order": {"agree": 85, "disagree": 0, "too_close_to_tell": 6}}, "PBEsol against r²SCAN": {"on_each_member's_sign": {"agree": 14, "disagree": 0}, "on_each_pair's_order": {"agree": 86, "disagree": 0, "too_close_to_tell": 5}, "mean_difference": -0.015, "mean_absolute_difference_as_percent_of_the_mean_size": 2.9, "mean_absolute_difference_in_changes_between_members_as_percent_of_their_mean_size": 10.1}, "RPBE against r²SCAN": {"on_each_member's_sign": {"agree": 14, "disagree": 0}, "on_each_pair's_order": {"agree": 87, "disagree": 0, "too_close_to_tell": 4}, "mean_difference": -0.161, "mean_absolute_difference_as_percent_of_the_mean_size": 7.3, "mean_absolute_difference_in_changes_between_members_as_percent_of_their_mean_size": 12.4}}}, {"quantity": "segregation energy of the lowest state, in eV (negative where it's bound)", "methods_and_checks": ["r²SCAN forms and saddles in the DFT code, from a learned potential's search, with the other methods as single points on those structures, scaled to their own lattices. They're at 0 K, with one defect in a small periodic cell. Each activation energy counts from the lowest state in its own cell, so a boundary that binds the mover can have a higher one than the crystal and still carry more. H, B, C, N and O were made to travel only as interstitials. This sort missed its lab check, of activation energies in metals. Differences between guests in one metal were off by 0.41 eV, or 148% of their measured size. Differences between metals' self-diffusion were off by 0.50 eV, or 54% of their measured size. Most guests' measurements are of the triple product, which includes segregation, and were compared with the route's top over the guest in the perfect crystal. The median of three of our higher-energy boundaries stood for a polycrystal. Each was taken in its easiest direction, though a real polycrystal needs the harder ones too."], "members": [{"member": "Σ3 (112)[1-10] symmetric tilt boundary", "r²SCAN": -0.32, "PBEsol": -0.29, "RPBE": -0.28}, {"member": "Σ3 (110) twist boundary", "r²SCAN": -0.29, "PBEsol": -0.25, "RPBE": -0.25}, {"member": "Σ5 (310)[001] symmetric tilt boundary", "note": "For Cu as an interstitial, or on a site beside an interstitial Mo atom, at the boundary: at its highest point in either direction the two sides have sheared by 0.4 Å, which one defect couldn't do to a wide boundary, so that barrier may depend on the cell's width.", "r²SCAN": -0.54, "PBEsol": -0.49, "RPBE": -0.46}, {"member": "Σ13 (431)[-111] symmetric tilt boundary", "r²SCAN": -0.73, "PBEsol": -0.68, "RPBE": -0.6}, {"member": "Σ11 (332)[1-10] symmetric tilt boundary", "note": "For Cu as an interstitial, or on a site beside an interstitial Mo atom, at the boundary: at its highest point along [11-3] the two sides have sheared by 0.4 Å, which one defect couldn't do to a wide boundary, so that barrier may depend on the cell's width.", "r²SCAN": -1.1, "PBEsol": -0.96, "RPBE": -0.89}, {"member": "Σ13 (510)[001] symmetric tilt boundary", "r²SCAN": -1.01, "PBEsol": -0.93, "RPBE": -0.78}, {"member": "Σ7 (321)[-111] symmetric tilt boundary", "r²SCAN": -1.01, "PBEsol": -0.96, "RPBE": -0.86}, {"member": "Σ3 (111)[1-10] symmetric tilt boundary", "r²SCAN": -1.08, "PBEsol": -0.98, "RPBE": -0.88}, {"member": "Σ11 (113)[1-10] symmetric tilt boundary", "r²SCAN": -1.09, "PBEsol": -0.95, "RPBE": -0.87}, {"member": "Σ17 (530)[001] symmetric tilt boundary", "note": "For Cu as an interstitial, or on a site beside an interstitial Mo atom, at the boundary: at its highest point along [001] the two sides have sheared by 0.4 Å, which one defect couldn't do to a wide boundary, so that barrier may depend on the cell's width.", "r²SCAN": -0.92, "PBEsol": -0.8, "RPBE": -0.77}, {"member": "Σ9 (114)[1-10] symmetric tilt boundary", "r²SCAN": -1.08, "PBEsol": -1.02, "RPBE": -0.87}, {"member": "Σ19 (116)[1-10] symmetric tilt boundary", "note": "For Cu in place of Mo, with one Mo vacancy, at the boundary: in this narrow cell it can travel through its periodic image, by a closed row of displaced atoms or by leaving a part of itself behind, which is no lone defect's route. Such forms, and the hops whose proposed paths do so, were set aside. ", "r²SCAN": -1.38, "PBEsol": -1.33, "RPBE": -1.16}, {"member": "Σ5 (210)[001] symmetric tilt boundary", "note": "For Cu in place of Mo, with one Mo vacancy, at the boundary: in this narrow cell it can travel through its periodic image, by a closed row of displaced atoms or by leaving a part of itself behind, which is no lone defect's route. Such forms, and the hops whose proposed paths do so, were set aside. For Cu as an interstitial, or on a site beside an interstitial Mo atom, at the boundary: in this narrow cell it can travel through its periodic image, by a closed row of displaced atoms or by leaving a part of itself behind, which is no lone defect's route. Such forms, and the hops whose proposed paths do so, were set aside. ", "r²SCAN": -1.04, "PBEsol": -0.99, "RPBE": -0.9}, {"member": "Σ5 (001) twist boundary", "r²SCAN": -0.88, "PBEsol": -0.8, "RPBE": -0.73}], "agreement": {"margin": 0.05, "all methods": {"on_each_member's_sign": {"agree": 14, "disagree": 0}, "on_each_pair's_order": {"agree": 67, "disagree": 0, "too_close_to_tell": 24}}, "PBEsol against r²SCAN": {"on_each_member's_sign": {"agree": 14, "disagree": 0}, "on_each_pair's_order": {"agree": 70, "disagree": 0, "too_close_to_tell": 21}, "mean_difference": 0.0743, "mean_absolute_difference_as_percent_of_the_mean_size": 8.3, "mean_absolute_difference_in_changes_between_members_as_percent_of_their_mean_size": 11.9}, "RPBE against r²SCAN": {"on_each_member's_sign": {"agree": 14, "disagree": 0}, "on_each_pair's_order": {"agree": 70, "disagree": 0, "too_close_to_tell": 21}, "mean_difference": 0.155, "mean_absolute_difference_as_percent_of_the_mean_size": 17.4, "mean_absolute_difference_in_changes_between_members_as_percent_of_their_mean_size": 21.5}}}, {"quantity": "activation energy in the easiest direction less the perfect crystal's, in eV", "methods_and_checks": ["r²SCAN forms and saddles in the DFT code, from a learned potential's search, with the other methods as single points on those structures, scaled to their own lattices. They're at 0 K, with one defect in a small periodic cell. Each activation energy counts from the lowest state in its own cell, so a boundary that binds the mover can have a higher one than the crystal and still carry more. H, B, C, N and O were made to travel only as interstitials. This sort missed its lab check, of activation energies in metals. Differences between guests in one metal were off by 0.41 eV, or 148% of their measured size. Differences between metals' self-diffusion were off by 0.50 eV, or 54% of their measured size. Most guests' measurements are of the triple product, which includes segregation, and were compared with the route's top over the guest in the perfect crystal. The median of three of our higher-energy boundaries stood for a polycrystal. Each was taken in its easiest direction, though a real polycrystal needs the harder ones too."], "members": [{"member": "Σ3 (112)[1-10] symmetric tilt boundary", "r²SCAN": -0.22, "PBEsol": -0.13, "RPBE": -0.2}, {"member": "Σ3 (110) twist boundary", "r²SCAN": -0.7, "PBEsol": -0.6, "RPBE": -0.65}, {"member": "Σ5 (310)[001] symmetric tilt boundary", "note": "For Cu as an interstitial, or on a site beside an interstitial Mo atom, at the boundary: at its highest point in either direction the two sides have sheared by 0.4 Å, which one defect couldn't do to a wide boundary, so that barrier may depend on the cell's width.", "r²SCAN": -2.18, "PBEsol": -2.18, "RPBE": -1.91}, {"member": "Σ13 (431)[-111] symmetric tilt boundary", "r²SCAN": -2.38, "PBEsol": -2.19, "RPBE": -2.02}, {"member": "Σ11 (332)[1-10] symmetric tilt boundary", "note": "For Cu as an interstitial, or on a site beside an interstitial Mo atom, at the boundary: at its highest point along [11-3] the two sides have sheared by 0.4 Å, which one defect couldn't do to a wide boundary, so that barrier may depend on the cell's width.", "r²SCAN": -1.25, "PBEsol": -1.13, "RPBE": -1.02}, {"member": "Σ13 (510)[001] symmetric tilt boundary", "r²SCAN": -1.77, "PBEsol": -1.57, "RPBE": -1.53}, {"member": "Σ7 (321)[-111] symmetric tilt boundary", "r²SCAN": -2.96, "PBEsol": -2.78, "RPBE": -2.61}, {"member": "Σ3 (111)[1-10] symmetric tilt boundary", "r²SCAN": -2.37, "PBEsol": -2.14, "RPBE": -2.11}, {"member": "Σ11 (113)[1-10] symmetric tilt boundary", "r²SCAN": -2.77, "PBEsol": -2.63, "RPBE": -2.45}, {"member": "Σ17 (530)[001] symmetric tilt boundary", "note": "For Cu as an interstitial, or on a site beside an interstitial Mo atom, at the boundary: at its highest point along [001] the two sides have sheared by 0.4 Å, which one defect couldn't do to a wide boundary, so that barrier may depend on the cell's width.", "r²SCAN": -1.96, "PBEsol": -1.87, "RPBE": -1.71}, {"member": "Σ9 (114)[1-10] symmetric tilt boundary", "r²SCAN": -2.45, "PBEsol": -2.28, "RPBE": -2.17}, {"member": "Σ19 (116)[1-10] symmetric tilt boundary", "note": "For Cu in place of Mo, with one Mo vacancy, at the boundary: in this narrow cell it can travel through its periodic image, by a closed row of displaced atoms or by leaving a part of itself behind, which is no lone defect's route. Such forms, and the hops whose proposed paths do so, were set aside. ", "r²SCAN": -3.02, "PBEsol": -2.81, "RPBE": -2.69}, {"member": "Σ5 (210)[001] symmetric tilt boundary", "note": "For Cu in place of Mo, with one Mo vacancy, at the boundary: in this narrow cell it can travel through its periodic image, by a closed row of displaced atoms or by leaving a part of itself behind, which is no lone defect's route. Such forms, and the hops whose proposed paths do so, were set aside. For Cu as an interstitial, or on a site beside an interstitial Mo atom, at the boundary: in this narrow cell it can travel through its periodic image, by a closed row of displaced atoms or by leaving a part of itself behind, which is no lone defect's route. Such forms, and the hops whose proposed paths do so, were set aside. ", "r²SCAN": -2.6, "PBEsol": -2.38, "RPBE": -2.23}, {"member": "Σ5 (001) twist boundary", "r²SCAN": -1.78, "PBEsol": -1.43, "RPBE": -1.4}], "agreement": {"margin": 0.05, "all methods": {"on_each_member's_sign": {"agree": 14, "disagree": 0}, "on_each_pair's_order": {"agree": 86, "disagree": 0, "too_close_to_tell": 5}}, "PBEsol against r²SCAN": {"on_each_member's_sign": {"agree": 14, "disagree": 0}, "on_each_pair's_order": {"agree": 86, "disagree": 0, "too_close_to_tell": 5}, "mean_difference": 0.164, "mean_absolute_difference_as_percent_of_the_mean_size": 8.1, "mean_absolute_difference_in_changes_between_members_as_percent_of_their_mean_size": 10.0}, "RPBE against r²SCAN": {"on_each_member's_sign": {"agree": 14, "disagree": 0}, "on_each_pair's_order": {"agree": 89, "disagree": 0, "too_close_to_tell": 2}, "mean_difference": 0.265, "mean_absolute_difference_as_percent_of_the_mean_size": 13.1, "mean_absolute_difference_in_changes_between_members_as_percent_of_their_mean_size": 12.5}}}, {"quantity": "activation energy of that mover's dilute flux in the easiest direction less the perfect crystal's, in eV (with the segregation energy counted)", "methods_and_checks": ["r²SCAN forms and saddles in the DFT code, from a learned potential's search, with the other methods as single points on those structures, scaled to their own lattices. They're at 0 K, with one defect in a small periodic cell. Each activation energy counts from the lowest state in its own cell, so a boundary that binds the mover can have a higher one than the crystal and still carry more. H, B, C, N and O were made to travel only as interstitials. This sort missed its lab check, of activation energies in metals. Differences between guests in one metal were off by 0.41 eV, or 148% of their measured size. Differences between metals' self-diffusion were off by 0.50 eV, or 54% of their measured size. Most guests' measurements are of the triple product, which includes segregation, and were compared with the route's top over the guest in the perfect crystal. The median of three of our higher-energy boundaries stood for a polycrystal. Each was taken in its easiest direction, though a real polycrystal needs the harder ones too."], "members": [{"member": "Σ3 (112)[1-10] symmetric tilt boundary", "r²SCAN": -0.54, "PBEsol": -0.42, "RPBE": -0.47}, {"member": "Σ3 (110) twist boundary", "r²SCAN": -0.98, "PBEsol": -0.86, "RPBE": -0.89}, {"member": "Σ5 (310)[001] symmetric tilt boundary", "note": "For Cu as an interstitial, or on a site beside an interstitial Mo atom, at the boundary: at its highest point in either direction the two sides have sheared by 0.4 Å, which one defect couldn't do to a wide boundary, so that barrier may depend on the cell's width.", "r²SCAN": -2.72, "PBEsol": -2.67, "RPBE": -2.37}, {"member": "Σ13 (431)[-111] symmetric tilt boundary", "r²SCAN": -3.11, "PBEsol": -2.87, "RPBE": -2.62}, {"member": "Σ11 (332)[1-10] symmetric tilt boundary", "note": "For Cu as an interstitial, or on a site beside an interstitial Mo atom, at the boundary: at its highest point along [11-3] the two sides have sheared by 0.4 Å, which one defect couldn't do to a wide boundary, so that barrier may depend on the cell's width.", "r²SCAN": -2.35, "PBEsol": -2.09, "RPBE": -1.91}, {"member": "Σ13 (510)[001] symmetric tilt boundary", "r²SCAN": -2.79, "PBEsol": -2.5, "RPBE": -2.31}, {"member": "Σ7 (321)[-111] symmetric tilt boundary", "r²SCAN": -3.98, "PBEsol": -3.74, "RPBE": -3.46}, {"member": "Σ3 (111)[1-10] symmetric tilt boundary", "r²SCAN": -3.46, "PBEsol": -3.13, "RPBE": -2.99}, {"member": "Σ11 (113)[1-10] symmetric tilt boundary", "r²SCAN": -3.85, "PBEsol": -3.57, "RPBE": -3.33}, {"member": "Σ17 (530)[001] symmetric tilt boundary", "note": "For Cu as an interstitial, or on a site beside an interstitial Mo atom, at the boundary: at its highest point along [001] the two sides have sheared by 0.4 Å, which one defect couldn't do to a wide boundary, so that barrier may depend on the cell's width.", "r²SCAN": -2.88, "PBEsol": -2.66, "RPBE": -2.48}, {"member": "Σ9 (114)[1-10] symmetric tilt boundary", "r²SCAN": -3.52, "PBEsol": -3.3, "RPBE": -3.04}, {"member": "Σ19 (116)[1-10] symmetric tilt boundary", "note": "For Cu in place of Mo, with one Mo vacancy, at the boundary: in this narrow cell it can travel through its periodic image, by a closed row of displaced atoms or by leaving a part of itself behind, which is no lone defect's route. Such forms, and the hops whose proposed paths do so, were set aside. ", "r²SCAN": -4.4, "PBEsol": -4.15, "RPBE": -3.85}, {"member": "Σ5 (210)[001] symmetric tilt boundary", "note": "For Cu in place of Mo, with one Mo vacancy, at the boundary: in this narrow cell it can travel through its periodic image, by a closed row of displaced atoms or by leaving a part of itself behind, which is no lone defect's route. Such forms, and the hops whose proposed paths do so, were set aside. For Cu as an interstitial, or on a site beside an interstitial Mo atom, at the boundary: in this narrow cell it can travel through its periodic image, by a closed row of displaced atoms or by leaving a part of itself behind, which is no lone defect's route. Such forms, and the hops whose proposed paths do so, were set aside. ", "r²SCAN": -3.65, "PBEsol": -3.37, "RPBE": -3.13}, {"member": "Σ5 (001) twist boundary", "r²SCAN": -2.67, "PBEsol": -2.24, "RPBE": -2.14}], "agreement": {"margin": 0.05, "all methods": {"on_each_member's_sign": {"agree": 14, "disagree": 0}, "on_each_pair's_order": {"agree": 87, "disagree": 1, "too_close_to_tell": 3}}, "PBEsol against r²SCAN": {"on_each_member's_sign": {"agree": 14, "disagree": 0}, "on_each_pair's_order": {"agree": 88, "disagree": 1, "too_close_to_tell": 2}, "mean_difference": 0.238, "mean_absolute_difference_as_percent_of_the_mean_size": 8.1, "mean_absolute_difference_in_changes_between_members_as_percent_of_their_mean_size": 8.7}, "RPBE against r²SCAN": {"on_each_member's_sign": {"agree": 14, "disagree": 0}, "on_each_pair's_order": {"agree": 88, "disagree": 1, "too_close_to_tell": 2}, "mean_difference": 0.422, "mean_absolute_difference_as_percent_of_the_mean_size": 14.4, "mean_absolute_difference_in_changes_between_members_as_percent_of_their_mean_size": 12.7}}}]}